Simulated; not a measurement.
{"material": "F-43m BN(110) on P31c Si₃N₄(10-10)", "family": "junctions of semiconductors and insulators", "design": {"substrate": "Si3N4 P31c", "film": "BN F-43m", "fit": 1}, "method": "One abrupt interface between two stoichiometric slabs in vacuum, at 0 K, with the film strained to the substrate. Indices are on the axes of each space group's standard setting. Each crystal was relaxed beforehand in r²SCAN+rVV10 in VASP. The learned potential PET-MAD ranked its faces and endings, and with D3 chose the arrangement, and but for magnetic metals and some other magnets set the film's thinning and inner displacements and each slab's far face, which DFT holds as they are. r²SCAN+rVV10 in our DFT code (PAW, 480 eV, dipole correction) relaxed up to 6 Å on each side of the interface, and the same atoms of each slab alone, for up to three pairs of endings. The values are those of the pair with the highest work of separation less the cost of its two cuts, which is the potential's less what the bare slabs gain in DFT. Band edges are those of the unstrained bulk crystals in HSE06, plus any spin–orbit shift from r²SCAN in VASP, lined up by the atoms' potentials in each slab's middle, and followed to the interface along any field there.", "check_against_measurements": {"summary": "The valence offsets were compared with published measurements on 103 pairs, whatever face was measured, and the conduction offsets on 40, many of them derived from measured gaps. They were 0.91 and 0.93 eV off (root mean square). Half of the valence offsets were within 0.38 eV, but 19 missed by over 1 eV, and the worst by 3.9 eV. Sorted afterwards, those with a face that is said to be made neutral by a partly filled plane, or with a warning of a field, did no better than predicting no change, and those with a gap of over 6 eV were about 1.2 eV off. The work and the dipole are unchecked. About a fifth of the library was added after this comparison: most of its magnets, ordered alloys and semimetals, every crystal of over 24 atoms, and those with Pr, Nd or a noble gas.", "properties": {"valence offset": {"bar": "missed, with a mean error in a change of 0.92 eV, against a bar of 0.35 and 1.76 for predicting no change", "least_change_taken_as_resolved": "0.95 eV"}, "conduction offset": {"bar": "missed, with a mean error in a change of 0.70 eV, against a bar of 0.35 and 1.42 for predicting no change", "least_change_taken_as_resolved": "0.95 eV"}}}, "known_limit": "Our DFT code often warns that a k-mesh, which is shifted off Γ, lacks the crystal's symmetry. For 107 bulk crystals with that warning, the HSE06 gaps were within 0.1 eV of VASP's. Its effect on the slabs is untested.", "warnings": ["Only those faces of Si₃N₄ that have small cells were tried, so it may have one of lower energy.", "Nothing tests how far the two crystals would react in time, or whether this interface could be grown. Other faces, endings or oxygen contents can give very different values."], "caution": "Some of these results are doubtful; see the notes after them.", "substrate": {"formula": "Si3N4", "space_group": "P31c", "lattice_lengths_A": [7.744, 7.744, 5.614], "face": "(10-10)", "cells_in_the_ending": 1, "outer_planes_before_relaxing": "N₂, Si₂N at 0.5 Å, Si at 1.1 Å, Si at 1.7 Å (the cut goes through a plane of N₄, and leaves it partly filled, with N₂)", "on_the_relaxed_bare_face": "each element's outermost atom lies at a depth of 0.0 Å for N and 0.7 Å for Si", "hse06_gap_eV": 6.14, "r2scan_rvv10_gap_without_spin_orbit_coupling_eV": 5.31, "spin_orbit_coupling_included": false, "bare_ionisation_energy_eV": 8.44, "bare_electron_affinity_eV": 2.29}, "film": {"formula": "BN", "space_group": "F-43m", "lattice_lengths_A": [3.611, 3.611, 3.611], "face": "(110)", "cells_in_the_ending": 1, "outer_planes_before_relaxing": "BN, BN at 1.3 Å, BN at 2.6 Å", "on_the_relaxed_bare_face": "each element's outermost atom lies at a depth of 0.0 Å for N and 0.2 Å for B", "note": "The lattice lengths are the unstrained crystal's, and the bare levels the strained film's.", "hse06_gap_eV": 5.79, "r2scan_rvv10_gap_without_spin_orbit_coupling_eV": 4.96, "spin_orbit_coupling_included": false, "bare_ionisation_energy_eV": 8.05, "bare_electron_affinity_eV": 2.26}, "fit": "9 cells of BN(110) on 2 of Si₃N₄(10-10), with [1-1-4] along [1-210], in 86.9 Å² and 366 atoms; the film is strained by +3.6% and +1.1% in the plane and −0.2% along its normal", "values": {"valence_offset_eV": -0.38, "conduction_offset_eV": -0.73, "work_of_separation_J_per_m2": 1.62, "shortest_distance_across_A": 1.47, "interface_dipole_eV": -0.76, "alignment": "staggered (type II), with the lower conduction edge in BN and the higher valence edge in Si₃N₄"}, "standard_errors": {}, "definitions": {"valence_offset_eV": "The film's valence edge less the substrate's.", "conduction_offset_eV": "The film's conduction edge less the substrate's.", "work_of_separation_J_per_m2": "The energy to part the interface into two relaxed slabs, with the film still strained.", "shortest_distance_across_A": "The shortest distance between an atom of the substrate and one of the film.", "interface_dipole_eV": "How far joining raises the film's levels against the substrate's, from where a common vacuum level puts them."}, "search": ["the learned potential PET-MAD, with D3's dispersion, relaxed 64 placings of 2 pairs of endings, and has a work of separation of 1.63 J/m² for this one", "Si₃N₄ ends, before relaxing and in one cell of its face, in N₂, Si₂N at 0.5 Å, Si at 1.1 Å, Si at 1.7 Å (the cut goes through a plane of N₄, and leaves it partly filled, with N₂)", "BN ends, before relaxing and in one cell of its face, in BN, BN at 1.3 Å, BN at 2.6 Å"], "other_endings": ["in the same DFT with Si₃N₄ ending in Si, SiN at 0.7 Å, N₄ at 1.2 Å, Si at 1.7 Å (the cut goes through a plane of Si₂, and leaves it partly filled, with Si), which ranks 0.20 J/m² behind: valence offset −1.38 eV, conduction offset −1.73 eV, dipole +0.01 eV and work of separation 1.20 J/m², with a bare ionisation energy of 6.66 eV for Si₃N₄ and B–N nearest across (its joined cell's furthest atom, of Si, moved 2.08 Å; less sure, for states deep in a bare slab's gap and a rearranged joined cell)"], "bonding": "shortest distance across 1.47 Å (B–N, the film's atom first); contacts within 1.17 times their covalent radii and 0.7 Å of both atoms' shortest: B–N 6.9 per nm² at 1.47–1.59 Å, N–Si 4.6 per nm² at 1.76–1.92 Å", "structure": {"cell_A": [[0.0, 7.744, 0.0], [-11.227, 0.0, 0.0], [0.0, 0.0, 48.0]], "symbols": "N N N Si Si Si Si N N N N N Si Si Si Si N N N N N Si Si Si Si N N N N N N Si Si Si Si N N N N N Si Si Si Si N N N N N Si Si Si Si N N N N N N Si Si Si Si N N N N N Si Si Si Si N N N N N Si Si Si Si N N N N N N Si Si Si Si N N N N N Si Si Si Si N N N N N Si Si Si Si N N N N N N Si Si Si Si N N N N N Si Si Si Si N N N N N Si Si Si Si N N N N N N Si Si Si Si N N N N N Si Si Si Si N N N N N Si Si Si Si N N N B N B N B N B N B N B N B N B N B N B N B N B N B N B N B N B N B N B N B N B N B N B N B N B N B N B N B N B N B N B N B N B N B N B N B N B N B N B N B N B N B N B N B N B N B N B N B N B N B N B N B N B N B N B N B N B N B N B N B N B N B N B N B N B N B N B N B N B N B N B N B N B N B N B N B N B N B N B N B N B N B N B N B N B N B N B N B N B N B N B N B N B N B N B N B N B N B N B N B N", "substrate_atoms": 168, "positions_from_the_learned_potential_A": [[-2.83, 3.97, 7.65], [-4.77, 6.24, 7.07], [-4.1, 1.29, 7.26], [-10.55, 0.01, 7.76], [-3.77, 5.33, 7.96], [-3.86, 2.57, 8.27], [-1.45, 3.57, 8.92], [-5.48, 2.8, 9.16], [-2.6, 2.41, 9.46], [-0.17, 0.0, 9.31], [-4.07, 5.55, 9.63], [-1.34, 5.07, 9.83], [-0.02, 6.18, 10.08], [-0.03, 1.43, 10.35], [-2.82, 5.23, 10.75], [-2.83, 2.24, 11.11], [-4.17, 1.18, 11.33], [-1.27, 1.65, 11.61], [-3.12, 3.85, 11.72], [-5.43, 6.54, 11.77], [-2.62, 6.52, 11.87], [-4.03, 7.45, 12.23], [-1.17, 6.43, 12.81], [-1.17, 1.63, 13.36], [-2.81, 4.09, 13.38], [-1.28, 4.9, 13.63], [-2.59, 2.45, 13.91], [-3.97, 7.74, 13.93], [-1.16, 7.74, 13.93], [-5.4, 2.45, 13.96], [-4.08, 4.9, 14.24], [-0.0, 4.09, 14.48], [-3.97, 1.63, 14.51], [-3.97, 6.43, 15.06], [-1.17, 7.43, 15.63], [-5.4, 6.5, 16.05], [-2.59, 6.54, 16.07], [-0.32, 3.87, 16.17], [-4.08, 1.69, 16.25], [-1.28, 1.16, 16.55], [-0.0, 2.3, 16.82], [-0.0, 5.22, 17.2], [-2.81, 1.35, 17.37], [-2.81, 6.17, 17.75], [-4.08, 5.03, 18.03], [-1.28, 5.56, 18.33], [-3.12, 7.74, 18.41], [-5.4, 2.66, 18.51], [-2.59, 2.63, 18.53], [-3.97, 3.56, 18.94], [-1.17, 2.56, 19.52], [-1.17, 5.5, 20.06], [-2.81, 0.22, 20.09], [-1.28, 1.03, 20.34], [-2.59, 6.32, 20.62], [-3.97, 3.87, 20.64], [-1.16, 3.87, 20.64], [-5.4, 6.32, 20.66], [-4.08, 1.03, 20.95], [-0.0, 0.22, 21.19], [-3.97, 5.5, 21.22], [-3.94, 2.56, 21.74], [-1.15, 3.59, 22.38], [-5.36, 2.62, 22.69], [-2.6, 2.71, 22.8], [-0.41, 7.72, 22.81], [-4.14, 5.55, 22.99], [-1.31, 5.07, 23.39], [-0.03, 6.25, 23.63], [-11.07, 1.25, 23.76], [-2.88, 5.31, 24.17], [-2.79, 2.3, 24.48], [-4.07, 1.11, 24.72], [-1.1, 1.83, 24.8], [-3.1, 3.91, 25.2], [-5.6, 6.16, 25.26], [-2.79, 6.6, 25.5], [-4.36, 7.34, 25.69], [-1.23, 6.84, 26.32], [-0.56, 2.24, 26.3], [-2.34, 4.2, 26.71], [-0.96, 5.27, 26.8], [-1.96, 2.59, 27.07], [-10.36, 1.64, 26.85], [-8.44, 3.97, 7.65], [-10.38, 6.24, 7.07], [-9.71, 1.29, 7.26], [-4.94, 0.01, 7.76], [-9.39, 5.33, 7.96], [-9.47, 2.57, 8.27], [-7.07, 3.57, 8.92], [-11.09, 2.8, 9.16], [-8.21, 2.41, 9.46], [-5.78, 0.0, 9.31], [-9.68, 5.55, 9.63], [-6.95, 5.07, 9.83], [-5.63, 6.18, 10.08], [-5.65, 1.43, 10.35], [-8.43, 5.23, 10.75], [-8.44, 2.24, 11.11], [-9.78, 1.18, 11.33], [-6.88, 1.65, 11.61], [-8.73, 3.85, 11.72], [-11.05, 6.54, 11.77], [-8.23, 6.52, 11.87], [-9.64, 7.45, 12.23], [-6.78, 6.43, 12.81], [-6.78, 1.63, 13.36], [-8.42, 4.09, 13.38], [-6.89, 4.9, 13.63], [-8.2, 2.45, 13.91], [-9.58, 7.74, 13.93], [-6.78, 7.74, 13.93], [-11.01, 2.45, 13.96], [-9.7, 4.9, 14.24], [-5.61, 4.09, 14.48], [-9.59, 1.63, 14.51], [-9.59, 6.43, 15.06], [-6.78, 7.43, 15.63], [-11.01, 6.5, 16.05], [-8.2, 6.54, 16.07], [-5.93, 3.87, 16.17], [-9.7, 1.69, 16.25], [-6.89, 1.16, 16.55], [-5.61, 2.3, 16.82], [-5.61, 5.22, 17.2], [-8.42, 1.35, 17.37], [-8.42, 6.17, 17.75], [-9.7, 5.03, 18.03], [-6.89, 5.56, 18.33], [-8.74, 7.74, 18.41], [-11.01, 2.66, 18.51], [-8.2, 2.63, 18.53], [-9.59, 3.56, 18.94], [-6.78, 2.56, 19.52], [-6.78, 5.5, 20.06], [-8.42, 0.22, 20.09], [-6.89, 1.03, 20.34], [-8.2, 6.32, 20.62], [-9.58, 3.87, 20.64], [-6.78, 3.87, 20.64], [-11.01, 6.32, 20.66], [-9.7, 1.03, 20.95], [-5.61, 0.22, 21.19], [-9.59, 5.5, 21.22], [-9.57, 2.55, 21.71], [-6.77, 3.55, 22.31], [-10.98, 2.62, 22.68], [-8.13, 2.58, 22.63], [-5.94, 7.69, 22.89], [-9.78, 5.51, 23.02], [-7.06, 4.93, 23.3], [-5.76, 6.06, 23.57], [-5.52, 1.34, 23.81], [-8.61, 5.01, 24.22], [-8.29, 2.09, 24.24], [-9.46, 0.88, 24.35], [-6.71, 1.75, 24.95], [-9.02, 3.44, 25.06], [-11.12, 7.03, 25.25], [-8.45, 6.17, 25.5], [-9.46, 7.62, 25.78], [-7.06, 5.67, 26.43], [-6.44, 1.29, 26.62], [-8.77, 2.74, 26.67], [-7.22, 4.01, 26.87], [-8.1, 0.9, 26.86], [-5.33, 0.08, 27.01], [-4.63, 2.41, 40.72], [-6.1, 2.23, 40.93], [-6.44, 1.3, 39.73], [-5.5, 0.04, 39.72], [-5.82, 6.89, 38.39], [-6.13, 2.16, 38.41], [-6.44, 1.3, 37.14], [-5.51, 0.01, 37.14], [-4.57, 2.59, 35.87], [-6.13, 2.16, 35.87], [-6.44, 1.3, 34.6], [-5.51, 0.01, 34.6], [-5.82, 6.9, 33.32], [-6.13, 2.16, 33.32], [-6.44, 1.3, 32.05], [-5.51, 0.01, 32.05], [-5.82, 6.92, 30.78], [-6.14, 2.17, 30.78], [-6.46, 1.3, 29.52], [-5.5, 0.06, 29.53], [-5.71, 6.97, 28.22], [-6.11, 2.24, 28.2], [-7.13, 3.27, 40.72], [-8.59, 3.09, 40.93], [-8.93, 2.16, 39.73], [-7.99, 0.9, 39.72], [-8.31, 0.01, 38.39], [-8.63, 3.02, 38.41], [-8.93, 2.16, 37.14], [-8.0, 0.87, 37.14], [-7.06, 3.45, 35.87], [-8.62, 3.02, 35.87], [-8.93, 2.16, 34.6], [-8.0, 0.87, 34.6], [-8.31, 0.01, 33.32], [-8.62, 3.02, 33.32], [-8.93, 2.16, 32.05], [-8.0, 0.87, 32.05], [-8.3, 0.01, 30.77], [-8.63, 3.03, 30.79], [-8.97, 2.12, 29.55], [-7.99, 0.89, 29.49], [-8.33, 0.05, 28.17], [-8.67, 3.08, 28.39], [-5.88, 6.71, 40.72], [-7.34, 6.53, 40.93], [-7.69, 5.6, 39.73], [-6.74, 4.34, 39.72], [-7.06, 3.45, 38.39], [-7.38, 6.46, 38.41], [-7.69, 5.6, 37.14], [-6.75, 4.31, 37.14], [-5.82, 6.9, 35.87], [-7.38, 6.47, 35.87], [-7.69, 5.6, 34.6], [-6.75, 4.31, 34.6], [-7.06, 3.45, 33.32], [-7.38, 6.47, 33.32], [-7.69, 5.6, 32.05], [-6.75, 4.31, 32.05], [-7.07, 3.48, 30.77], [-7.37, 6.47, 30.75], [-7.64, 5.65, 29.43], [-6.74, 4.37, 29.49], [-7.08, 3.53, 28.25], [-7.27, 6.54, 28.12], [-9.62, 4.13, 40.72], [-11.09, 3.95, 40.93], [-0.2, 3.02, 39.73], [-10.49, 1.76, 39.72], [-10.81, 0.87, 38.39], [-11.12, 3.88, 38.41], [-0.2, 3.02, 37.14], [-10.5, 1.73, 37.14], [-9.56, 4.31, 35.87], [-11.12, 3.88, 35.87], [-0.2, 3.02, 34.6], [-10.5, 1.73, 34.6], [-10.81, 0.87, 33.32], [-11.12, 3.88, 33.32], [-0.2, 3.02, 32.05], [-10.5, 1.73, 32.05], [-10.81, 0.85, 30.77], [-11.12, 3.89, 30.81], [-0.2, 2.98, 29.54], [-10.51, 1.69, 29.5], [-10.73, 0.83, 28.16], [-11.07, 3.89, 28.38], [-8.38, 7.57, 40.72], [-9.84, 7.4, 40.93], [-10.18, 6.46, 39.73], [-9.24, 5.2, 39.72], [-9.56, 4.31, 38.39], [-9.87, 7.32, 38.41], [-10.18, 6.47, 37.14], [-9.25, 5.17, 37.14], [-8.31, 0.01, 35.87], [-9.87, 7.33, 35.87], [-10.18, 6.47, 34.6], [-9.25, 5.17, 34.6], [-9.56, 4.31, 33.32], [-9.87, 7.33, 33.32], [-10.18, 6.47, 32.05], [-9.25, 5.17, 32.05], [-9.56, 4.32, 30.82], [-9.87, 7.33, 30.76], [-10.16, 6.51, 29.41], [-9.22, 5.24, 29.47], [-9.68, 4.17, 28.58], [-9.81, 7.37, 28.17], [-0.89, 4.99, 40.72], [-2.35, 4.81, 40.93], [-2.7, 3.88, 39.73], [-1.75, 2.62, 39.72], [-2.07, 1.73, 38.39], [-2.39, 4.74, 38.41], [-2.7, 3.88, 37.14], [-1.76, 2.59, 37.14], [-0.83, 5.17, 35.87], [-2.39, 4.74, 35.87], [-2.7, 3.88, 34.6], [-1.76, 2.59, 34.6], [-2.07, 1.73, 33.32], [-2.39, 4.74, 33.32], [-2.7, 3.88, 32.05], [-1.76, 2.59, 32.05], [-2.07, 1.72, 30.79], [-2.39, 4.74, 30.79], [-2.74, 3.83, 29.56], [-1.76, 2.58, 29.55], [-2.16, 1.73, 28.25], [-2.53, 4.73, 28.38], [-10.87, 0.69, 40.72], [-1.11, 0.51, 40.93], [-1.45, 7.32, 39.73], [-0.51, 6.06, 39.72], [-0.83, 5.17, 38.39], [-1.14, 0.44, 38.41], [-1.45, 7.33, 37.14], [-0.52, 6.04, 37.14], [-10.81, 0.87, 35.87], [-1.14, 0.44, 35.87], [-1.45, 7.33, 34.6], [-0.52, 6.04, 34.6], [-0.83, 5.17, 33.32], [-1.14, 0.44, 33.32], [-1.45, 7.33, 32.05], [-0.52, 6.04, 32.05], [-0.82, 5.19, 30.76], [-1.14, 0.43, 30.74], [-1.43, 7.3, 29.4], [-0.51, 6.04, 29.43], [-0.79, 5.04, 28.27], [-1.13, 0.37, 28.04], [-3.39, 5.85, 40.72], [-4.85, 5.67, 40.93], [-5.19, 4.74, 39.73], [-4.25, 3.48, 39.72], [-4.57, 2.59, 38.39], [-4.88, 5.6, 38.41], [-5.19, 4.74, 37.14], [-4.26, 3.45, 37.14], [-3.32, 6.04, 35.87], [-4.88, 5.6, 35.87], [-5.19, 4.74, 34.6], [-4.26, 3.45, 34.6], [-4.57, 2.59, 33.32], [-4.88, 5.6, 33.32], [-5.19, 4.74, 32.05], [-4.26, 3.45, 32.05], [-4.59, 2.58, 30.83], [-4.89, 5.61, 30.79], [-5.22, 4.78, 29.49], [-4.3, 3.46, 29.53], [-4.62, 2.41, 28.51], [-4.86, 5.69, 28.29], [-2.14, 1.55, 40.72], [-3.6, 1.37, 40.93], [-3.94, 0.44, 39.73], [-3.0, 6.92, 39.72], [-3.32, 6.03, 38.39], [-3.64, 1.3, 38.41], [-3.94, 0.44, 37.14], [-3.01, 6.9, 37.14], [-2.07, 1.73, 35.87], [-3.64, 1.3, 35.87], [-3.94, 0.44, 34.6], [-3.01, 6.9, 34.6], [-3.32, 6.04, 33.32], [-3.64, 1.3, 33.32], [-3.94, 0.44, 32.05], [-3.01, 6.9, 32.05], [-3.33, 6.03, 30.82], [-3.64, 1.3, 30.81], [-3.96, 0.47, 29.52], [-3.01, 6.93, 29.48], [-3.47, 5.86, 28.56], [-3.62, 1.4, 28.37]], "relaxed_positions_A": [[-2.83, 3.97, 7.65], [-4.77, 6.24, 7.07], [-4.1, 1.29, 7.26], [-10.55, 0.01, 7.76], [-3.77, 5.33, 7.96], [-3.86, 2.57, 8.27], [-1.45, 3.57, 8.92], [-5.48, 2.8, 9.16], [-2.6, 2.41, 9.46], [-0.17, 0.0, 9.31], [-4.07, 5.55, 9.63], [-1.34, 5.07, 9.83], [-0.02, 6.18, 10.08], [-0.03, 1.43, 10.35], [-2.82, 5.23, 10.75], [-2.83, 2.24, 11.11], [-4.17, 1.18, 11.33], [-1.27, 1.65, 11.61], [-3.12, 3.85, 11.72], [-5.43, 6.54, 11.77], [-2.62, 6.52, 11.87], [-4.03, 7.45, 12.23], [-1.17, 6.43, 12.81], [-1.17, 1.63, 13.36], [-2.81, 4.09, 13.38], [-1.28, 4.9, 13.63], [-2.59, 2.45, 13.91], [-3.97, 7.74, 13.93], [-1.16, 7.74, 13.93], [-5.4, 2.45, 13.96], [-4.08, 4.9, 14.24], [-0.0, 4.09, 14.48], [-3.97, 1.63, 14.51], [-3.97, 6.43, 15.06], [-1.17, 7.43, 15.63], [-5.4, 6.5, 16.05], [-2.59, 6.54, 16.07], [-0.32, 3.87, 16.17], [-4.08, 1.69, 16.25], [-1.28, 1.16, 16.55], [-0.0, 2.3, 16.82], [-0.0, 5.22, 17.2], [-2.81, 1.35, 17.37], [-2.81, 6.17, 17.75], [-4.08, 5.03, 18.03], [-1.28, 5.56, 18.33], [-3.12, 7.74, 18.41], [-5.4, 2.66, 18.51], [-2.59, 2.63, 18.53], [-3.97, 3.56, 18.94], [-1.17, 2.56, 19.52], [-1.17, 5.5, 20.06], [-2.81, 0.22, 20.09], [-1.28, 1.03, 20.34], [-2.59, 6.32, 20.62], [-3.97, 3.87, 20.64], [-1.16, 3.87, 20.64], [-5.4, 6.32, 20.66], [-4.08, 1.03, 20.95], [-0.0, 0.22, 21.19], [-3.97, 5.5, 21.22], [-3.94, 2.57, 21.75], [-1.16, 3.6, 22.39], [-5.37, 2.63, 22.7], [-2.61, 2.72, 22.81], [-0.39, 7.71, 22.82], [-4.13, 5.55, 22.98], [-1.3, 5.08, 23.38], [-0.02, 6.24, 23.62], [-11.08, 1.26, 23.77], [-2.88, 5.31, 24.17], [-2.8, 2.31, 24.49], [-4.07, 1.12, 24.74], [-1.13, 1.79, 24.82], [-3.07, 3.92, 25.21], [-5.58, 6.15, 25.26], [-2.78, 6.61, 25.49], [-4.36, 7.35, 25.7], [-1.21, 6.82, 26.29], [-0.62, 2.11, 26.34], [-2.31, 4.21, 26.74], [-0.93, 5.27, 26.82], [-1.97, 2.59, 27.1], [-10.37, 1.64, 26.88], [-8.44, 3.97, 7.65], [-10.38, 6.24, 7.07], [-9.71, 1.29, 7.26], [-4.94, 0.01, 7.76], [-9.39, 5.33, 7.96], [-9.47, 2.57, 8.27], [-7.07, 3.57, 8.92], [-11.09, 2.8, 9.16], [-8.21, 2.41, 9.46], [-5.78, 0.0, 9.31], [-9.68, 5.55, 9.63], [-6.95, 5.07, 9.83], [-5.63, 6.18, 10.08], [-5.65, 1.43, 10.35], [-8.43, 5.23, 10.75], [-8.44, 2.24, 11.11], [-9.78, 1.18, 11.33], [-6.88, 1.65, 11.61], [-8.73, 3.85, 11.72], [-11.05, 6.54, 11.77], [-8.23, 6.52, 11.87], [-9.64, 7.45, 12.23], [-6.78, 6.43, 12.81], [-6.78, 1.63, 13.36], [-8.42, 4.09, 13.38], [-6.89, 4.9, 13.63], [-8.2, 2.45, 13.91], [-9.58, 7.74, 13.93], [-6.78, 7.74, 13.93], [-11.01, 2.45, 13.96], [-9.7, 4.9, 14.24], [-5.61, 4.09, 14.48], [-9.59, 1.63, 14.51], [-9.59, 6.43, 15.06], [-6.78, 7.43, 15.63], [-11.01, 6.5, 16.05], [-8.2, 6.54, 16.07], [-5.93, 3.87, 16.17], [-9.7, 1.69, 16.25], [-6.89, 1.16, 16.55], [-5.61, 2.3, 16.82], [-5.61, 5.22, 17.2], [-8.42, 1.35, 17.37], [-8.42, 6.17, 17.75], [-9.7, 5.03, 18.03], [-6.89, 5.56, 18.33], [-8.74, 7.74, 18.41], [-11.01, 2.66, 18.51], [-8.2, 2.63, 18.53], [-9.59, 3.56, 18.94], [-6.78, 2.56, 19.52], [-6.78, 5.5, 20.06], [-8.42, 0.22, 20.09], [-6.89, 1.03, 20.34], [-8.2, 6.32, 20.62], [-9.58, 3.87, 20.64], [-6.78, 3.87, 20.64], [-11.01, 6.32, 20.66], [-9.7, 1.03, 20.95], [-5.61, 0.22, 21.19], [-9.59, 5.5, 21.22], [-9.58, 2.56, 21.72], [-6.78, 3.55, 22.32], [-10.98, 2.62, 22.7], [-8.14, 2.59, 22.65], [-5.93, 7.7, 22.89], [-9.76, 5.51, 23.03], [-7.04, 4.94, 23.32], [-5.74, 6.07, 23.57], [-5.52, 1.35, 23.82], [-8.59, 5.01, 24.24], [-8.29, 2.11, 24.26], [-9.46, 0.91, 24.36], [-6.71, 1.75, 24.96], [-9.01, 3.45, 25.09], [-11.09, 7.01, 25.25], [-8.41, 6.2, 25.5], [-9.44, 7.62, 25.77], [-7.03, 5.69, 26.46], [-6.45, 1.31, 26.64], [-8.82, 2.74, 26.71], [-7.22, 4.05, 26.89], [-8.12, 0.93, 26.89], [-5.35, 0.09, 27.02], [-4.65, 2.43, 40.76], [-6.11, 2.25, 40.97], [-6.45, 1.32, 39.78], [-5.51, 0.05, 39.76], [-5.83, 6.91, 38.43], [-6.14, 2.18, 38.45], [-6.45, 1.32, 37.18], [-5.52, 0.03, 37.18], [-4.58, 2.61, 35.91], [-6.14, 2.18, 35.91], [-6.45, 1.32, 34.64], [-5.52, 0.03, 34.64], [-5.83, 6.91, 33.36], [-6.14, 2.18, 33.36], [-6.45, 1.32, 32.09], [-5.52, 0.03, 32.09], [-5.82, 6.92, 30.81], [-6.15, 2.19, 30.81], [-6.46, 1.31, 29.55], [-5.5, 0.06, 29.56], [-5.7, 6.98, 28.25], [-6.12, 2.25, 28.23], [-7.14, 3.29, 40.76], [-8.6, 3.11, 40.97], [-8.94, 2.18, 39.78], [-8.0, 0.91, 39.76], [-8.32, 0.02, 38.43], [-8.64, 3.04, 38.45], [-8.94, 2.18, 37.18], [-8.01, 0.89, 37.18], [-7.07, 3.47, 35.91], [-8.64, 3.04, 35.91], [-8.94, 2.18, 34.64], [-8.01, 0.89, 34.64], [-8.32, 0.03, 33.36], [-8.64, 3.04, 33.36], [-8.94, 2.18, 32.09], [-8.01, 0.89, 32.09], [-8.32, 0.02, 30.8], [-8.64, 3.04, 30.83], [-8.97, 2.14, 29.58], [-7.99, 0.9, 29.53], [-8.33, 0.06, 28.21], [-8.68, 3.1, 28.42], [-5.89, 6.73, 40.76], [-7.35, 6.55, 40.97], [-7.7, 5.62, 39.78], [-6.75, 4.35, 39.76], [-7.07, 3.46, 38.43], [-7.39, 6.48, 38.45], [-7.7, 5.62, 37.18], [-6.76, 4.33, 37.18], [-5.83, 6.91, 35.91], [-7.39, 6.48, 35.91], [-7.7, 5.62, 34.64], [-6.76, 4.33, 34.64], [-7.07, 3.47, 33.36], [-7.39, 6.48, 33.36], [-7.7, 5.62, 32.09], [-6.76, 4.33, 32.09], [-7.07, 3.49, 30.81], [-7.38, 6.49, 30.79], [-7.65, 5.66, 29.46], [-6.75, 4.38, 29.52], [-7.09, 3.55, 28.26], [-7.27, 6.55, 28.15], [-9.64, 4.15, 40.76], [-11.1, 3.97, 40.97], [-0.21, 3.04, 39.78], [-10.5, 1.77, 39.76], [-10.82, 0.88, 38.43], [-11.13, 3.9, 38.45], [-0.21, 3.04, 37.18], [-10.51, 1.75, 37.18], [-9.57, 4.33, 35.91], [-11.13, 3.9, 35.91], [-0.21, 3.04, 34.64], [-10.51, 1.75, 34.64], [-10.82, 0.89, 33.36], [-11.13, 3.9, 33.36], [-0.21, 3.04, 32.09], [-10.51, 1.75, 32.09], [-10.81, 0.87, 30.8], [-11.13, 3.9, 30.85], [-0.2, 3.0, 29.56], [-10.51, 1.71, 29.54], [-10.73, 0.85, 28.21], [-11.05, 3.9, 28.41], [-8.39, 7.59, 40.76], [-9.85, 7.41, 40.97], [-10.19, 6.48, 39.78], [-9.25, 5.21, 39.76], [-9.57, 4.33, 38.43], [-9.88, 7.34, 38.45], [-10.19, 6.48, 37.18], [-9.26, 5.19, 37.18], [-8.32, 0.03, 35.91], [-9.88, 7.34, 35.91], [-10.19, 6.48, 34.64], [-9.26, 5.19, 34.64], [-9.57, 4.33, 33.36], [-9.88, 7.34, 33.36], [-10.19, 6.48, 32.09], [-9.26, 5.19, 32.09], [-9.57, 4.33, 30.86], [-9.88, 7.34, 30.81], [-10.16, 6.52, 29.46], [-9.22, 5.26, 29.51], [-9.68, 4.19, 28.63], [-9.81, 7.37, 28.22], [-0.9, 5.01, 40.76], [-2.36, 4.83, 40.97], [-2.71, 3.9, 39.78], [-1.76, 2.63, 39.76], [-2.08, 1.74, 38.43], [-2.4, 4.76, 38.45], [-2.71, 3.9, 37.18], [-1.77, 2.61, 37.18], [-0.84, 5.19, 35.91], [-2.4, 4.76, 35.91], [-2.71, 3.9, 34.64], [-1.77, 2.61, 34.64], [-2.08, 1.75, 33.36], [-2.4, 4.76, 33.36], [-2.71, 3.9, 32.09], [-1.77, 2.61, 32.09], [-2.07, 1.73, 30.83], [-2.41, 4.75, 30.83], [-2.74, 3.84, 29.59], [-1.76, 2.58, 29.58], [-2.18, 1.75, 28.3], [-2.53, 4.75, 28.41], [-10.88, 0.71, 40.76], [-1.12, 0.53, 40.97], [-1.46, 7.34, 39.78], [-0.52, 6.07, 39.76], [-0.84, 5.19, 38.43], [-1.15, 0.46, 38.45], [-1.46, 7.34, 37.18], [-0.53, 6.05, 37.18], [-10.82, 0.89, 35.91], [-1.15, 0.46, 35.91], [-1.46, 7.34, 34.64], [-0.53, 6.05, 34.64], [-0.84, 5.19, 33.36], [-1.15, 0.46, 33.36], [-1.46, 7.34, 32.09], [-0.53, 6.05, 32.09], [-0.83, 5.19, 30.8], [-1.14, 0.44, 30.78], [-1.44, 7.31, 29.45], [-0.51, 6.05, 29.48], [-0.78, 5.06, 28.3], [-1.12, 0.4, 28.09], [-3.4, 5.87, 40.76], [-4.86, 5.69, 40.97], [-5.2, 4.76, 39.78], [-4.26, 3.49, 39.76], [-4.58, 2.6, 38.43], [-4.89, 5.62, 38.45], [-5.2, 4.76, 37.18], [-4.27, 3.47, 37.18], [-3.33, 6.05, 35.91], [-4.89, 5.62, 35.91], [-5.2, 4.76, 34.64], [-4.27, 3.47, 34.64], [-4.58, 2.61, 33.36], [-4.89, 5.62, 33.36], [-5.2, 4.76, 32.09], [-4.27, 3.47, 32.09], [-4.59, 2.59, 30.85], [-4.89, 5.62, 30.83], [-5.21, 4.78, 29.51], [-4.3, 3.46, 29.55], [-4.63, 2.42, 28.53], [-4.85, 5.7, 28.31], [-2.15, 1.57, 40.76], [-3.61, 1.39, 40.97], [-3.96, 0.45, 39.78], [-3.01, 6.94, 39.76], [-3.33, 6.05, 38.43], [-3.65, 1.32, 38.45], [-3.96, 0.46, 37.18], [-3.02, 6.91, 37.18], [-2.08, 1.75, 35.91], [-3.65, 1.32, 35.91], [-3.96, 0.46, 34.64], [-3.02, 6.91, 34.64], [-3.33, 6.05, 33.36], [-3.65, 1.32, 33.36], [-3.96, 0.46, 32.09], [-3.02, 6.91, 32.09], [-3.33, 6.05, 30.85], [-3.64, 1.31, 30.85], [-3.96, 0.49, 29.54], [-3.01, 6.94, 29.52], [-3.47, 5.89, 28.59], [-3.64, 1.4, 28.37]], "largest_force_eV_per_A": 0.231}, "notes_on_the_results": {"warnings": ["Si₃N₄'s bare levels, and so the dipole, are those of its partly filled plane, and may be far from a real surface's. So may the line-up, where the crystals hardly bond.", "The joined cell has rearranged, moving an atom of N in Si₃N₄ by 2.6 Å, and another search could end elsewhere.", "Alone, the slab of Si₃N₄ has rearranged, moving an atom of N by 1.2 Å. Its bare levels are that slab's, and the work is measured against it."]}, "run_times": ["structure search with the learned potential PET-MAD and D3 (366 atoms): 2,214 s on 16 vCPUs (AMD EPYC).", "r²SCAN+rVV10 potentials and edges of a bulk crystal in our DFT code, 2 runs (2 to 28 atoms): 5 to 8 s each on 16 vCPUs (AMD EPYC).", "HSE06 band edges of a bulk crystal in our DFT code, 2 runs (2 to 28 atoms): 6 to 12 s each on 16 vCPUs (AMD EPYC).", "r²SCAN+rVV10 relaxation of a slab in our DFT code, 6 runs (168 to 366 atoms): 106 to 1,606 s each on 16 vCPUs (AMD EPYC, Intel Xeon).", "r²SCAN+rVV10 single point of a slab in our DFT code, 5 runs (168 to 366 atoms): 50 to 447 s each on 16 vCPUs (AMD EPYC, Intel Xeon)."]}